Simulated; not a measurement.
{"formula": "V4MoS8", "space_group": "P6_3/mmc", "property": "a calculation that gave no result", "of": {"calculation": "the phonons' Boltzmann equation", "settings": {"functional": "r2SCAN", "temperature": 300, "grain": 100}}, "method": {"name": "the phonons' Boltzmann equation, for the crystal as relaxed in r²SCAN", "program": "dft"}, "notes": ["The remaining notes are on the crystal's structure and ground state.", "Without a U, r²SCAN can turn an insulating sulfide or selenide with moments into a metal, as r²SCAN did GaV₄S₈ in our tests, though most such metals had no gap in HSE06 either.", "r²SCAN can give a metal moments that are too large, or that the real one lacks, and can choose the wrong order."], "caution": "The crystal's structure or ground state is in some doubt; see the notes after the results.", "structure": {"cell": {"a": 6.437, "c": 12.025}, "sites": [["Mo", "2a", 0, 0, 0], ["V", "2b", 0, 0, 0.25], ["V", "6h", 0.4919, 0.9838, 0.25], ["S", "4f", "1/3", "2/3", 0.1248], ["S", "12k", 0.1675, 0.335, 0.6298]], "relaxed_in": "r²SCAN", "starting_structure": "a guess, made by putting other elements into a known structure and scaling its cell"}, "ground_state": {"method": "r²SCAN", "program": "dft", "energy_above_hull_meV_per_atom": 128, "magnetic_order": "ferrimagnetic", "kind_of_order_is_decided_in_this_method": false}, "notes_on_the_results": {"notes": ["The conductivity isn't settled, since in 2 of the first 2 pairs of displaced supercells the electrons settled with other magnetic moments than the crystal's at rest. The supercells have other k-points and another smearing than the ground state, which can change a metal's moments too.", "The remaining notes are on the crystal's structure and ground state.", "The magnetic order is undecided, since the lowest states are too close to rank with confidence.", "In its magnetic order, a distortion shifts atoms by up to 0.01 Å, which is averaged out in the structure that is given."]}, "run_times": {"this_calculation": ["Drawing of randomly displaced supercells: 2 s on 4 vCPUs (AMD EPYC).", "r²SCAN single point, 4 runs (spin-polarised): from 3.2 min (78 atoms, 16 k-points) to 17 min (130 atoms, 12 k-points) on 16 vCPUs, summing to 33 min.", "Together these used 8.9 vCPU-hours."]}}